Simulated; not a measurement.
{"formula": "Cs2NaYSb2", "space_group": "Ibam", "property": "band gap", "method": {"name": "HSE06, without phonons or spin–orbit coupling, but for the values that name the coupling", "program": "dft", "known_error": "In our tests on 150 semiconductors to which it gave 1 to 4 eV, HSE06 missed the measured gap by 0.3 eV on average, and was up to about 1 eV too narrow in ionic ones."}, "notes": ["HSE06's band edges were sought on its k-mesh, at points where the ground state's bands lie at or near their edges, and where its own levels pointed to a narrower gap. So a place that symmetry doesn't fix is usually taken from those bands, and is only rough.", "The change that spin–orbit coupling makes to the gap is from HSE06 made self-consistent with it.", "Coordinates of k are in the reciprocal axes of the conventional cell."], "values": {"band_gap_eV": 1.75, "gap_type": "indirect", "valence_top_at": "near k = (0.5, 0, 0)", "conduction_bottom_at": "Γ", "least_direct_gap_eV": 1.81, "least_direct_gap_at": "near k = (0.53, 0, 0)", "band_gap_with_spin_orbit_eV": 1.72, "least_direct_gap_with_spin_orbit_eV": 1.79}, "structure": {"cell": {"a": 7.566, "b": 17.313, "c": 7.56}, "sites": [["Cs", "8j", 0.2158, 0.1799, 0], ["Na", "4a", 0, 0, 0.25], ["Y", "4b", 0.5, 0, 0.25], ["Sb", "8j", 0.2267, 0.4059, 0]], "relaxed_in": "r²SCAN+rVV10", "starting_structure": "a guess, made by putting other elements into another crystal's structure, and relaxing or resizing it with learned potentials"}, "ground_state": {"method": "r²SCAN+rVV10", "program": "dft", "energy_above_hull_meV_per_atom": 0, "band_gap_eV": 1.47, "band_gap_with_spin_orbit_eV": 1.45, "magnetic_order": "none"}, "run_times": {"this_property": ["HSE06 single point with band energies (12 atoms, 32 k-points, bands at 4 k-points): 14 s on 32 vCPUs (AMD EPYC).", "HSE06 single point with band energies (12 atoms, 9 k-points, bands at 2 k-points): 7 s on 16 vCPUs (AMD EPYC).", "HSE06+SOC single point with band energies (12 atoms, 9 k-points, bands at 2 k-points): 23 s on 32 vCPUs (AMD EPYC).", "Together these used 22 vCPU-minutes."]}}